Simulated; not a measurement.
{"property": "local vibrational modes of a defect", "host": "bixbyite Sc₂O₃", "formula": "Sc2O3", "defect": "N on a site of O paired with a vacancy of Sc", "symbol": "N_O–v_Sc", "charge": "+2", "space_group_of_the_host": "Ia-3", "series": ["Local modes of N on a site of O paired with another defect, in bixbyite Sc₂O₃", "Local modes of N_O–v_Sc in bixbyite Sc₂O₃, by charge", "Local modes of N_O–v_Sc(+2) across hosts"], "method": "Every value is calculated by DFT, and not measured, in the plane-wave PAW program VASP 6.6.1, and is in the meta-GGA r²SCAN unless it's under another method's name. The cell has 80 sites, on the lattice of r²SCAN in our DFT code, with one mean-value k-point, a cutoff of 500 eV and the PAW files N_GW_new, O_GW_new and Sc_sv_GW. Its charge has a uniform background, and its forces no correction for that. Each run began with a rough one in PBEsol, from neutral atoms, whose mismatch in charge can set off a BRMIX warning there. The form and spin that it starts from were the lowest at this charge in HSE06, in a search of many sites, shapes and spins in our DFT code, on an earlier build, in which this charge is stable for some Fermi levels. That leaves out states whose carrier spreads into the host's bands. Such a search misses a lower form in about 4% of cases. r²SCAN relaxed that start, and moved the light atom (N#1) by ±0.02 Å along three axes. The other force constants began as the perfect supercell's in r²SCAN, with guessed springs for new bonds. Those that a local mode needs were then calculated, by further moves along it, until at least 95% of it lay along calculated moves. That analysis is by our own code. To compare methods, the screened hybrid HSE06 and the GGAs PBEsol and RPBE were each set to relax the defect in that cell, and to move it there along the highest of those modes, up to three (only the highest of a degenerate set), allowing for a small change in their shape. All keep that one lattice. Each method's own would change its values. There is no dispersion term, spin–orbit coupling, temperature or zero-point expansion of the lattice.", "lab_check": "For modes of heavier atoms, r²SCAN passed a check against 45 measured lines in semiconductors, with none in an oxide. It found no mode for one. Its harmonic values of the rest were 2.0% off on average and 9% at worst, and its changes between defects in one host were 8% off, with the right sign in 269 of the 270 that were over 3%. HSE06 was about 2% off, and PBEsol and RPBE 3 to 4% too low. Over both H and heavier atoms, 45 isotope shifts were 4.6% off. Most of the measured lines were read in abstracts, reviews and tables, and no mode in a gap of the host's bands was among them.", "known_error": "In 95 defects in oxides, nitrides and other crystals with wide gaps, a cell of about twice this size changed local modes by 0.5% on average and 2.6% at most, but for one that relaxed otherwise. A 2×2×2 k-mesh changed those of about 120 defects by 0.2% on average and 3% at most. Harder PAW files at 950 eV changed 115 defects' modes by 0.5% on average and 7% at most. Moving every atom changed three defects' by at most 0.2%. A mode near a band's edge can count as local in one cell and not in another, and one can be missed if it's weakly localised, above all in a gap, or if it lies mostly on a displaced neighbour. Under 1,000 cm⁻¹ HSE06's values, which come from its forces, are now and then rough. ", "definitions": "A local mode here lies outside the perfect crystal's phonon bands (over 1% above their top, or in a gap and 2.5% clear of them), and has at least 30% of its kinetic energy on the light atoms and their neighbours. The defect's other atoms may have modes of their own, which are given apart, and only where they were calculated and lie over 2% above the bands. The point group is that of the atoms within about 3 Å of the defect, to 0.05 Å. Modes that it makes degenerate are given as one, at their mean, since the cell's shape and its k-points can split them, and can lower the point group too. Wavenumbers are harmonic unless they're called anharmonic, and are for each element's commonest isotope. Whether a mode shows in infrared absorption or Raman scattering isn't calculated. A light atom's force constants and own wavenumbers are with every other atom held, along its three principal axes, and aren't lines of a spectrum. Its quartiles are those of the wavenumbers among which its kinetic energy along that axis is shared once all atoms move. Inside the host's bands these are rough, since they rest mostly on the perfect crystal's force constants, and are no sharp lines. A small v is a vacancy.", "structure_in_r²SCAN": {"shape": "One N lies between the sites, with 2 O at 1.26 to 1.27 Å. A 6-fold site of Sc is empty, 1.17 Å from the N. A 4-fold site of O is empty, 2.33 Å from the N. The two empty sites are 2.12 Å apart.", "point_group": "C1", "atoms_Å": {"N#1": "0.000 0.000 0.000", "O#2": "-0.249 -1.162 0.407", "O#3": "1.097 0.474 0.420"}, "largest_force_left_eV/Å": 0.01}, "electrons_in_r²SCAN": {"net_spin_μB": 0, "least_gap_within_one_spin_at_the_k_point_eV": 2.07, "energies_of_other_net_spins_above_it_unrelaxed_eV": {"2 μB": 2.16}}, "top_of_the_host's_phonon_bands_in_r²SCAN": "703 cm⁻¹, from the force constants of a perfect cell of 160 sites. Those lack the long-range field of the longest longitudinal optical waves, which may lie higher, or in a gap. Without that field a gap among the optical bands can also close, and a mode in it then isn't listed.", "local_modes": [{"r²SCAN_wavenumber_cm⁻¹": 1331, "degeneracy": 1, "lies": "89% above the host's phonon bands", "shares_of_its_kinetic_energy": {"N#1": 0.51, "O#2": 0.34, "O#3": 0.14}, "moves_for_a_longest_of_1": {"N#1": "-0.43 0.71 -0.56", "O#2": "-0.04 -0.70 0.29", "O#3": "0.44 0.09 0.22"}, "changes_of_bonds_with_those_moves": {"N#1–O#2": 1.5, "N#1–O#3": 0.78}, "direction_of_N#1's_move": "11° from a ⟨111⟩ direction", "isotopes_in_r²SCAN": [{"change": "¹⁵N in place of ¹⁴N at N#1", "wavenumber_cm⁻¹": 1308, "shift_cm⁻¹": -22.7}, {"change": "¹⁸O in place of ¹⁶O at O#2", "wavenumber_cm⁻¹": 1307, "shift_cm⁻¹": -23.7}], "by_method_cm⁻¹": {"r²SCAN": 1331, "HSE06": 1423, "PBEsol": 1302, "RPBE": 1283, "r²SCAN on a shifted 2×2×2 k-mesh": 1333}, "methods'_range_as_%_of_their_mean": 10.5}, {"r²SCAN_wavenumber_cm⁻¹": 1227, "degeneracy": 1, "lies": "75% above the host's phonon bands", "motion": "N#1 moves to and fro between O#2 and O#3, lengthening one distance as it shortens the other: an asymmetric stretch.", "shares_of_its_kinetic_energy": {"N#1": 0.63, "O#3": 0.27, "O#2": 0.09}, "moves_for_a_longest_of_1": {"N#1": "-0.76 -0.64 -0.14", "O#2": "0.09 0.33 -0.07", "O#3": "0.55 0.19 0.20"}, "changes_of_bonds_with_those_moves": {"N#1–O#2": -1.04, "N#1–O#3": 1.55}, "direction_of_N#1's_move": "9° from a ⟨110⟩ direction", "isotopes_in_r²SCAN": [{"change": "¹⁵N in place of ¹⁴N at N#1", "wavenumber_cm⁻¹": 1202, "shift_cm⁻¹": -25.8}, {"change": "¹⁸O in place of ¹⁶O at O#3", "wavenumber_cm⁻¹": 1207, "shift_cm⁻¹": -20.0}], "by_method_cm⁻¹": {"r²SCAN": 1227, "HSE06": 1339, "PBEsol": 1220, "RPBE": 1184, "r²SCAN on a shifted 2×2×2 k-mesh": 1229}, "methods'_range_as_%_of_their_mean": 12.5}, {"r²SCAN_wavenumber_cm⁻¹": 824, "degeneracy": 1, "lies": "17% above the host's phonon bands", "shares_of_its_kinetic_energy": {"O#3": 0.42, "O#2": 0.4, "N#1": 0.17}, "moves_for_a_longest_of_1": {"N#1": "0.42 -0.37 0.38", "O#2": "-0.79 -0.55 -0.18", "O#3": "0.38 0.91 -0.15"}, "changes_of_bonds_with_those_moves": {"N#1–O#2": 0.22, "N#1–O#3": 0.27}, "isotopes_in_r²SCAN": [{"change": "¹⁵N in place of ¹⁴N at N#1", "wavenumber_cm⁻¹": 819, "shift_cm⁻¹": -4.9}], "by_method_cm⁻¹": {"r²SCAN": 824, "HSE06": 845, "PBEsol": 795, "RPBE": 797, "r²SCAN on a shifted 2×2×2 k-mesh": 824}, "methods'_range_as_%_of_their_mean": 6.1}], "light_atoms_in_r²SCAN": [{"atom": "N#1", "neighbours_Å": {"O#2": 1.256, "O#3": 1.267}, "angle_between_them_°": 114, "principal_axes": [{"axis": "-0.23 0.84 -0.49", "force_constant_eV/Å²": 53.5, "own_wavenumber_cm⁻¹": 1019, "quartiles_cm⁻¹": [230, 1230, 1330]}, {"axis": "0.86 0.41 0.30", "force_constant_eV/Å²": 49.8, "own_wavenumber_cm⁻¹": 983, "quartiles_cm⁻¹": [200, 1230, 1230]}, {"axis": "0.46 -0.36 -0.82", "force_constant_eV/Å²": 2.92, "own_wavenumber_cm⁻¹": 238, "quartiles_cm⁻¹": [190, 210, 240]}]}], "bonds_by_method_Å": {"mean from N#1 to O#2 and O#3": {"r²SCAN": 1.261, "HSE06": 1.247, "PBEsol": 1.266, "RPBE": 1.274, "r²SCAN on a shifted 2×2×2 k-mesh": 1.261}}, "host_crystal": {"primitive_cell_Å": ["4.9169 4.9169 4.9169", "4.9169 -4.9169 -4.9169", "-4.9169 4.9169 -4.9169"], "supercell_matrices": {"80 sites": [[1, 0, 1], [0, 1, 1], [-1, -1, 0]]}}, "run_times": ["r²SCAN relaxation, force constants and local modes, in VASP, in the small cell (79 atoms): 2,074 s on 16 vCPUs (AMD EPYC).", "HSE06 relaxation and displacements, in VASP, in the small cell (79 atoms): 5,059 s on 32 vCPUs (AMD EPYC).", "PBEsol relaxation and displacements, in VASP, in the small cell (79 atoms): 983 s on 16 vCPUs (AMD EPYC).", "RPBE relaxation and displacements, in VASP, in the small cell (79 atoms): 890 s on 16 vCPUs (AMD EPYC).", "r²SCAN relaxation and displacements, in VASP, in the small cell, on a 2×2×2 k-mesh (79 atoms): 3,711 s on 16 vCPUs (AMD EPYC).", "r²SCAN single point at another spin, in VASP, in the small cell (79 atoms): 317 s on 16 vCPUs (Intel Xeon)."]}